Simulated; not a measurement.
{"series": "Thermal ALD from Ti(N(CH3)2)4 and Si2H6", "what_changes": "the film or its face", "about": "These values are gathered from the members' own records, and the series may have further members that aren't given here. A pair of members is compared in the methods that have both. The methods disagree on it if two put it in opposite orders, each by more than any stated margin, and it's otherwise too close to tell if one is within that margin. Signs are counted likewise. A percentage is null where the mean size is within the margin. Agreement between methods doesn't show that they're right.", "quantities": [{"quantity": "the lowest temperature at which the precursor by itself goes on depositing its metal, or a carbide, nitride, oxide or phosphide of it, in K", "methods_and_checks": ["Our own mean-field simulations of thermal ALD on one face of the film, every 25 °C from 50 to 650 °C, with rate constants from plane-wave DFT: rev-vdW-DF2's structures and vibrations, and each functional's single points. Doses are 10 Pa of the precursor for 2 s and 100 Pa of each co-reactant for 10 s. optB88-vdW is close kin to rev-vdW-DF2, and RPBE has no dispersion, which can give a molecule a false barrier to landing. The model has only the film's own surface and buries free carbon only where a quantity says so, so it can miss the decomposition that ends a real window. It assumes that by-products never return, so that an uphill cycle can run, that a dose of Si or B limits itself, and that just one layer of a compound film can react in a cycle, and mixes freely. It also assumes that H and a co-reactant's own species don't crowd the precursor's, though in DFT's layers they do. Many windows rest on that, so a note gives rev-vdW-DF2's value with shared crowding where it differs. Each cycle has its own list of steps, whose choice can change a carbon-bearing precursor's growth hundreds of times, and decide whether there is any. A full layer can jam, since a step's products need their whole size in it, which can give a false lack of growth. Growth can be very sensitive to those sizes: making one residue 7% smaller cut one cycle's a hundredfold, and giving fragments that differ only in H their own sizes, in place of one, moved some onsets by over 200 K, in several functionals alike. Growth counts as the film's where it's near its composition, the precursor doesn't go on depositing with its residues, and no one foreign solid stays favoured, with over one atom a nm² of its foreign elements on the face, through all the doses (in unlimited growth, the precursor's) of the last cycle, or of most of the last ones where they swing. One usually is after some dose, so a real film may be impure. Growth doesn't count as self-limited where a longer dose of the precursor, or of a co-reactant with Al or Zn, was found to raise the deposit steeply, to several layers. All four functionals put every checked deposition from a halide, a carbonyl or RuO4 too far uphill, by about half of its enthalpy's mean size, so a lack of growth, or etching, may be false even where they agree. This model missed our pass mark against published processes (70% of each outcome right, and temperatures within 50 K, better than guessing their median and 75% in order). So did an earlier version, whose cases guided its changes. It ran at its own doses, on flat faces, and is fitted to no case, but wasn't built blind to any. Growth counted, self-limited or not, at any temperature that the paper tried, unless one foreign solid stayed favoured. The figures are rev-vdW-DF2's. Its new cases are too few for a pass. Of 6 processes that grew the metal, it grew it in 3, but all of those are just old cases with one more dose. In 6 that grew an oxide or a nitride, it grew no metal, but nothing else either. For 7 precursors, its temperatures of decomposition were a mean 219 K from the published ones (42% of the absolute temperature; +162 K with its sign), or 120 K (23%; +40 K) if their carbon can become graphite, against 85 K for guessing their median. Many of the published ones are only upper bounds, and one is disputed. On the old cases, which are no test of the changes, it grew the metal in 19 of the 24 that did (RPBE in 4, and rev-vdW-DF2 in 2 if every adsorbate crowds every other), and wrongly in 3 of the 11 that didn't. It was off by 78 K (16%; +58 K) in 18 lowest reported temperatures of growth, against 47 K for guessing, and by 267 K (50%; +255 K) in 8 of decomposition, or 126 K (24%; +37 K) with graphite, against 86 K. Temperatures outside 50 to 650 °C count as those ends, and without graphite 9 of the 15 precursors didn't decompose below 650 °C. Most of the processes that grew the metal burn the ligands of Ru, Rh or Ir, and none confirms the model's growth from a chloride, or of a silicide or an aluminide. The model also missed our pass mark on published processes for Co, Cu, Ni, Pt, W and four nitrides, with no silicide or aluminide among them. They were listed beforehand, but the model was then changed after runs on closely related cycles, and a few weren't calculated. In rev-vdW-DF2 it grew the metal in 13 of 15 that did (7 if every adsorbate crowds every other, and 4 in RPBE), though two of those were only a Cu precursor's own decomposition. The count stayed at 13 until more of nitrogen's steps were added, which made it 14, but that came after these results had been seen, so the gain is no test. It grew the metal in just 2 of 12 more that had been set aside as poorer tests. It grew a conducting nitride in 2 of 10 that did, and only from 450 °C. Of 28 that gave an oxide, another nitride or nothing, it wrongly grew the conductor in 11 (4 with that crowding), and nothing in 14. With O₂ or O₃ as the only co-reactant, all 12 processes of Co, Cu, Ni and W really gave oxides, but it gave the metal in 7. It was off by a mean 122 K (23% of the absolute temperature; +89 K with its sign) in 11 lowest reported temperatures of growth, most of all on the nitrides, against 79 K for guessing their median. In 11 temperatures of decomposition, many only bounds and none on Cu or Ni, it was off by 264 K (51%; +264 K), or 135 K (26%; +84 K) with graphite, against 66 K. Those figures count as 650 °C the 2 that didn't grow below that, and the 7 that didn't decompose (1 with graphite)."], "members": [{"member": "C49-TiSi₂(021)", "note": "No temperature can be given in rev-vdW-DF2, r²SCAN+rVV10, optB88-vdW and RPBE. The precursor's carbon has no sink in the model's main runs, so any that stays shuts the face, and limits the growth by assumption. A lack of deposition by the precursor alone, or a window's upper end, is therefore no sign that it's stable. In the other limit, if its carbon can also become graphite with no barrier, which may be too easy, the precursor alone first goes on depositing at 600 °C in rev-vdW-DF2. Only bare C atoms and chains become graphite, so any other fragments can jam the face, and delay that by over 100 K."}, {"member": "C54-TiSi₂(111)", "note": "No temperature can be given in RPBE. With shared crowding, 448 K. Any metal from the precursor by itself grows at this compound face's rates, though it would soon cover the face, so such growth may be false. The precursor's carbon has no sink in the model's main runs, so any that stays shuts the face, and limits the growth by assumption. A lack of deposition by the precursor alone, or a window's upper end, is therefore no sign that it's stable. In the other limit, if its carbon can also become graphite with no barrier, which may be too easy, the precursor alone first goes on depositing at 150 °C in rev-vdW-DF2. Only bare C atoms and chains become graphite, so any other fragments can jam the face, and delay that by over 100 K. Near or below the simulated amounts of C*, DFT's layers rebuild the face or react, so their saturation is unsure, and a real face may go on reacting.", "rev-vdW-DF2": 523.0, "r²SCAN+rVV10": 523.0, "optB88-vdW": 473.0}, {"member": "C54-TiSi₂(131)", "note": "No temperature can be given in rev-vdW-DF2, r²SCAN+rVV10, optB88-vdW and RPBE. The precursor's carbon has no sink in the model's main runs, so any that stays shuts the face, and limits the growth by assumption. A lack of deposition by the precursor alone, or a window's upper end, is therefore no sign that it's stable. In the other limit, if its carbon can also become graphite with no barrier, which may be too easy, the precursor alone first goes on depositing at 375 °C in rev-vdW-DF2. Only bare C atoms and chains become graphite, so any other fragments can jam the face, and delay that by over 100 K."}, {"member": "TiSi(210)", "note": "No temperature can be given in RPBE. With shared crowding, 498 K. Any metal from the precursor by itself grows at this compound face's rates, though it would soon cover the face, so such growth may be false. The precursor's carbon has no sink in the model's main runs, so any that stays shuts the face, and limits the growth by assumption. A lack of deposition by the precursor alone, or a window's upper end, is therefore no sign that it's stable. In the other limit, if its carbon can also become graphite with no barrier, which may be too easy, the precursor alone first goes on depositing at 200 °C in rev-vdW-DF2. Only bare C atoms and chains become graphite, so any other fragments can jam the face, and delay that by over 100 K.", "rev-vdW-DF2": 548.0, "r²SCAN+rVV10": 598.0, "optB88-vdW": 548.0}, {"member": "Ti₅Si₃(0001)", "note": "No temperature can be given in rev-vdW-DF2, r²SCAN+rVV10, optB88-vdW and RPBE. The precursor's carbon has no sink in the model's main runs, so any that stays shuts the face, and limits the growth by assumption. A lack of deposition by the precursor alone, or a window's upper end, is therefore no sign that it's stable. In the other limit, if its carbon can also become graphite with no barrier, which may be too easy, the precursor alone still stops up to 650 °C in rev-vdW-DF2. Other residues, or fragments that don't reach bare C, can still shut the face, so that is no sign of stability either."}], "agreement": {"margin": 25.0, "all methods": {"on_each_member's_sign": {"agree": 2, "disagree": 0}, "on_each_pair's_order": {"agree": 0, "disagree": 0, "too_close_to_tell": 1}}, "r²SCAN+rVV10 against rev-vdW-DF2": {"on_each_member's_sign": {"agree": 2, "disagree": 0}, "on_each_pair's_order": {"agree": 0, "disagree": 0, "too_close_to_tell": 1}, "mean_difference": 25.0, "mean_absolute_difference_as_percent_of_the_mean_size": 4.7, "mean_absolute_difference_in_changes_between_members_as_percent_of_their_mean_size": null}, "optB88-vdW against rev-vdW-DF2": {"on_each_member's_sign": {"agree": 2, "disagree": 0}, "on_each_pair's_order": {"agree": 0, "disagree": 0, "too_close_to_tell": 1}, "mean_difference": -25.0, "mean_absolute_difference_as_percent_of_the_mean_size": 4.7, "mean_absolute_difference_in_changes_between_members_as_percent_of_their_mean_size": null}}}, {"quantity": "the lowest temperature at which one dose of the precursor by itself leaves a C atom a nm² in broken ligands, in K", "methods_and_checks": ["Our own mean-field simulations of thermal ALD on one face of the film, every 25 °C from 50 to 650 °C, with rate constants from plane-wave DFT: rev-vdW-DF2's structures and vibrations, and each functional's single points. Doses are 10 Pa of the precursor for 2 s and 100 Pa of each co-reactant for 10 s. optB88-vdW is close kin to rev-vdW-DF2, and RPBE has no dispersion, which can give a molecule a false barrier to landing. The model has only the film's own surface and buries free carbon only where a quantity says so, so it can miss the decomposition that ends a real window. It assumes that by-products never return, so that an uphill cycle can run, that a dose of Si or B limits itself, and that just one layer of a compound film can react in a cycle, and mixes freely. It also assumes that H and a co-reactant's own species don't crowd the precursor's, though in DFT's layers they do. Many windows rest on that, so a note gives rev-vdW-DF2's value with shared crowding where it differs. Each cycle has its own list of steps, whose choice can change a carbon-bearing precursor's growth hundreds of times, and decide whether there is any. A full layer can jam, since a step's products need their whole size in it, which can give a false lack of growth. Growth can be very sensitive to those sizes: making one residue 7% smaller cut one cycle's a hundredfold, and giving fragments that differ only in H their own sizes, in place of one, moved some onsets by over 200 K, in several functionals alike. Growth counts as the film's where it's near its composition, the precursor doesn't go on depositing with its residues, and no one foreign solid stays favoured, with over one atom a nm² of its foreign elements on the face, through all the doses (in unlimited growth, the precursor's) of the last cycle, or of most of the last ones where they swing. One usually is after some dose, so a real film may be impure. Growth doesn't count as self-limited where a longer dose of the precursor, or of a co-reactant with Al or Zn, was found to raise the deposit steeply, to several layers. All four functionals put every checked deposition from a halide, a carbonyl or RuO4 too far uphill, by about half of its enthalpy's mean size, so a lack of growth, or etching, may be false even where they agree. This model missed our pass mark against published processes (70% of each outcome right, and temperatures within 50 K, better than guessing their median and 75% in order). So did an earlier version, whose cases guided its changes. It ran at its own doses, on flat faces, and is fitted to no case, but wasn't built blind to any. Growth counted, self-limited or not, at any temperature that the paper tried, unless one foreign solid stayed favoured. The figures are rev-vdW-DF2's. Its new cases are too few for a pass. Of 6 processes that grew the metal, it grew it in 3, but all of those are just old cases with one more dose. In 6 that grew an oxide or a nitride, it grew no metal, but nothing else either. For 7 precursors, its temperatures of decomposition were a mean 219 K from the published ones (42% of the absolute temperature; +162 K with its sign), or 120 K (23%; +40 K) if their carbon can become graphite, against 85 K for guessing their median. Many of the published ones are only upper bounds, and one is disputed. On the old cases, which are no test of the changes, it grew the metal in 19 of the 24 that did (RPBE in 4, and rev-vdW-DF2 in 2 if every adsorbate crowds every other), and wrongly in 3 of the 11 that didn't. It was off by 78 K (16%; +58 K) in 18 lowest reported temperatures of growth, against 47 K for guessing, and by 267 K (50%; +255 K) in 8 of decomposition, or 126 K (24%; +37 K) with graphite, against 86 K. Temperatures outside 50 to 650 °C count as those ends, and without graphite 9 of the 15 precursors didn't decompose below 650 °C. Most of the processes that grew the metal burn the ligands of Ru, Rh or Ir, and none confirms the model's growth from a chloride, or of a silicide or an aluminide. The model also missed our pass mark on published processes for Co, Cu, Ni, Pt, W and four nitrides, with no silicide or aluminide among them. They were listed beforehand, but the model was then changed after runs on closely related cycles, and a few weren't calculated. In rev-vdW-DF2 it grew the metal in 13 of 15 that did (7 if every adsorbate crowds every other, and 4 in RPBE), though two of those were only a Cu precursor's own decomposition. The count stayed at 13 until more of nitrogen's steps were added, which made it 14, but that came after these results had been seen, so the gain is no test. It grew the metal in just 2 of 12 more that had been set aside as poorer tests. It grew a conducting nitride in 2 of 10 that did, and only from 450 °C. Of 28 that gave an oxide, another nitride or nothing, it wrongly grew the conductor in 11 (4 with that crowding), and nothing in 14. With O₂ or O₃ as the only co-reactant, all 12 processes of Co, Cu, Ni and W really gave oxides, but it gave the metal in 7. It was off by a mean 122 K (23% of the absolute temperature; +89 K with its sign) in 11 lowest reported temperatures of growth, most of all on the nitrides, against 79 K for guessing their median. In 11 temperatures of decomposition, many only bounds and none on Cu or Ni, it was off by 264 K (51%; +264 K), or 135 K (26%; +84 K) with graphite, against 66 K. Those figures count as 650 °C the 2 that didn't grow below that, and the 7 that didn't decompose (1 with graphite)."], "members": [{"member": "C49-TiSi₂(021)", "note": "None up to 923 K in RPBE. Perhaps lower in rev-vdW-DF2, r²SCAN+rVV10 and optB88-vdW. The precursor's carbon has no sink in the model's main runs, so any that stays shuts the face, and limits the growth by assumption. A lack of deposition by the precursor alone, or a window's upper end, is therefore no sign that it's stable. In the other limit, if its carbon can also become graphite with no barrier, which may be too easy, the precursor alone first goes on depositing at 600 °C in rev-vdW-DF2. Only bare C atoms and chains become graphite, so any other fragments can jam the face, and delay that by over 100 K.", "rev-vdW-DF2": 323.0, "r²SCAN+rVV10": 323.0, "optB88-vdW": 323.0}, {"member": "C54-TiSi₂(111)", "note": "None up to 923 K in RPBE. Perhaps lower in rev-vdW-DF2 and optB88-vdW. Any metal from the precursor by itself grows at this compound face's rates, though it would soon cover the face, so such growth may be false. The precursor's carbon has no sink in the model's main runs, so any that stays shuts the face, and limits the growth by assumption. A lack of deposition by the precursor alone, or a window's upper end, is therefore no sign that it's stable. In the other limit, if its carbon can also become graphite with no barrier, which may be too easy, the precursor alone first goes on depositing at 150 °C in rev-vdW-DF2. Only bare C atoms and chains become graphite, so any other fragments can jam the face, and delay that by over 100 K. Near or below the simulated amounts of C*, DFT's layers rebuild the face or react, so their saturation is unsure, and a real face may go on reacting.", "rev-vdW-DF2": 323.0, "r²SCAN+rVV10": 348.0, "optB88-vdW": 323.0}, {"member": "C54-TiSi₂(131)", "note": "None up to 923 K in RPBE. Perhaps lower in rev-vdW-DF2, r²SCAN+rVV10 and optB88-vdW. The precursor's carbon has no sink in the model's main runs, so any that stays shuts the face, and limits the growth by assumption. A lack of deposition by the precursor alone, or a window's upper end, is therefore no sign that it's stable. In the other limit, if its carbon can also become graphite with no barrier, which may be too easy, the precursor alone first goes on depositing at 375 °C in rev-vdW-DF2. Only bare C atoms and chains become graphite, so any other fragments can jam the face, and delay that by over 100 K.", "rev-vdW-DF2": 323.0, "r²SCAN+rVV10": 323.0, "optB88-vdW": 323.0}, {"member": "TiSi(210)", "note": "None up to 923 K in RPBE. Perhaps lower in rev-vdW-DF2 and optB88-vdW. With shared crowding, 398 K. Any metal from the precursor by itself grows at this compound face's rates, though it would soon cover the face, so such growth may be false. The precursor's carbon has no sink in the model's main runs, so any that stays shuts the face, and limits the growth by assumption. A lack of deposition by the precursor alone, or a window's upper end, is therefore no sign that it's stable. In the other limit, if its carbon can also become graphite with no barrier, which may be too easy, the precursor alone first goes on depositing at 200 °C in rev-vdW-DF2. Only bare C atoms and chains become graphite, so any other fragments can jam the face, and delay that by over 100 K.", "rev-vdW-DF2": 323.0, "r²SCAN+rVV10": 398.0, "optB88-vdW": 323.0}, {"member": "Ti₅Si₃(0001)", "note": "None up to 923 K in RPBE. Perhaps lower in rev-vdW-DF2, r²SCAN+rVV10 and optB88-vdW. The precursor's carbon has no sink in the model's main runs, so any that stays shuts the face, and limits the growth by assumption. A lack of deposition by the precursor alone, or a window's upper end, is therefore no sign that it's stable. In the other limit, if its carbon can also become graphite with no barrier, which may be too easy, the precursor alone still stops up to 650 °C in rev-vdW-DF2. Other residues, or fragments that don't reach bare C, can still shut the face, so that is no sign of stability either.", "rev-vdW-DF2": 323.0, "r²SCAN+rVV10": 323.0, "optB88-vdW": 323.0}], "agreement": {"margin": 25.0, "all methods": {"on_each_member's_sign": {"agree": 5, "disagree": 0}, "on_each_pair's_order": {"agree": 0, "disagree": 0, "too_close_to_tell": 10}}, "r²SCAN+rVV10 against rev-vdW-DF2": {"on_each_member's_sign": {"agree": 5, "disagree": 0}, "on_each_pair's_order": {"agree": 0, "disagree": 0, "too_close_to_tell": 10}, "mean_difference": 20.0, "mean_absolute_difference_as_percent_of_the_mean_size": 6.2, "mean_absolute_difference_in_changes_between_members_as_percent_of_their_mean_size": null}, "optB88-vdW against rev-vdW-DF2": {"on_each_member's_sign": {"agree": 5, "disagree": 0}, "on_each_pair's_order": {"agree": 0, "disagree": 0, "too_close_to_tell": 10}, "mean_difference": 0.0, "mean_absolute_difference_as_percent_of_the_mean_size": 0.0, "mean_absolute_difference_in_changes_between_members_as_percent_of_their_mean_size": null}}}, {"quantity": "the lowest temperature at which the precursor by itself goes on depositing if its carbon can also become graphite with no barrier, in K", "methods_and_checks": ["Our own mean-field simulations of thermal ALD on one face of the film, every 25 °C from 50 to 650 °C, with rate constants from plane-wave DFT: rev-vdW-DF2's structures and vibrations, and each functional's single points. Doses are 10 Pa of the precursor for 2 s and 100 Pa of each co-reactant for 10 s. optB88-vdW is close kin to rev-vdW-DF2, and RPBE has no dispersion, which can give a molecule a false barrier to landing. The model has only the film's own surface and buries free carbon only where a quantity says so, so it can miss the decomposition that ends a real window. It assumes that by-products never return, so that an uphill cycle can run, that a dose of Si or B limits itself, and that just one layer of a compound film can react in a cycle, and mixes freely. It also assumes that H and a co-reactant's own species don't crowd the precursor's, though in DFT's layers they do. Many windows rest on that, so a note gives rev-vdW-DF2's value with shared crowding where it differs. Each cycle has its own list of steps, whose choice can change a carbon-bearing precursor's growth hundreds of times, and decide whether there is any. A full layer can jam, since a step's products need their whole size in it, which can give a false lack of growth. Growth can be very sensitive to those sizes: making one residue 7% smaller cut one cycle's a hundredfold, and giving fragments that differ only in H their own sizes, in place of one, moved some onsets by over 200 K, in several functionals alike. Growth counts as the film's where it's near its composition, the precursor doesn't go on depositing with its residues, and no one foreign solid stays favoured, with over one atom a nm² of its foreign elements on the face, through all the doses (in unlimited growth, the precursor's) of the last cycle, or of most of the last ones where they swing. One usually is after some dose, so a real film may be impure. Growth doesn't count as self-limited where a longer dose of the precursor, or of a co-reactant with Al or Zn, was found to raise the deposit steeply, to several layers. All four functionals put every checked deposition from a halide, a carbonyl or RuO4 too far uphill, by about half of its enthalpy's mean size, so a lack of growth, or etching, may be false even where they agree. This model missed our pass mark against published processes (70% of each outcome right, and temperatures within 50 K, better than guessing their median and 75% in order). So did an earlier version, whose cases guided its changes. It ran at its own doses, on flat faces, and is fitted to no case, but wasn't built blind to any. Growth counted, self-limited or not, at any temperature that the paper tried, unless one foreign solid stayed favoured. The figures are rev-vdW-DF2's. Its new cases are too few for a pass. Of 6 processes that grew the metal, it grew it in 3, but all of those are just old cases with one more dose. In 6 that grew an oxide or a nitride, it grew no metal, but nothing else either. For 7 precursors, its temperatures of decomposition were a mean 219 K from the published ones (42% of the absolute temperature; +162 K with its sign), or 120 K (23%; +40 K) if their carbon can become graphite, against 85 K for guessing their median. Many of the published ones are only upper bounds, and one is disputed. On the old cases, which are no test of the changes, it grew the metal in 19 of the 24 that did (RPBE in 4, and rev-vdW-DF2 in 2 if every adsorbate crowds every other), and wrongly in 3 of the 11 that didn't. It was off by 78 K (16%; +58 K) in 18 lowest reported temperatures of growth, against 47 K for guessing, and by 267 K (50%; +255 K) in 8 of decomposition, or 126 K (24%; +37 K) with graphite, against 86 K. Temperatures outside 50 to 650 °C count as those ends, and without graphite 9 of the 15 precursors didn't decompose below 650 °C. Most of the processes that grew the metal burn the ligands of Ru, Rh or Ir, and none confirms the model's growth from a chloride, or of a silicide or an aluminide. The model also missed our pass mark on published processes for Co, Cu, Ni, Pt, W and four nitrides, with no silicide or aluminide among them. They were listed beforehand, but the model was then changed after runs on closely related cycles, and a few weren't calculated. In rev-vdW-DF2 it grew the metal in 13 of 15 that did (7 if every adsorbate crowds every other, and 4 in RPBE), though two of those were only a Cu precursor's own decomposition. The count stayed at 13 until more of nitrogen's steps were added, which made it 14, but that came after these results had been seen, so the gain is no test. It grew the metal in just 2 of 12 more that had been set aside as poorer tests. It grew a conducting nitride in 2 of 10 that did, and only from 450 °C. Of 28 that gave an oxide, another nitride or nothing, it wrongly grew the conductor in 11 (4 with that crowding), and nothing in 14. With O₂ or O₃ as the only co-reactant, all 12 processes of Co, Cu, Ni and W really gave oxides, but it gave the metal in 7. It was off by a mean 122 K (23% of the absolute temperature; +89 K with its sign) in 11 lowest reported temperatures of growth, most of all on the nitrides, against 79 K for guessing their median. In 11 temperatures of decomposition, many only bounds and none on Cu or Ni, it was off by 264 K (51%; +264 K), or 135 K (26%; +84 K) with graphite, against 66 K. Those figures count as 650 °C the 2 that didn't grow below that, and the 7 that didn't decompose (1 with graphite)."], "members": [{"member": "C49-TiSi₂(021)", "note": "No temperature can be given in RPBE. With shared crowding, none. The precursor's carbon has no sink in the model's main runs, so any that stays shuts the face, and limits the growth by assumption. A lack of deposition by the precursor alone, or a window's upper end, is therefore no sign that it's stable. In the other limit, if its carbon can also become graphite with no barrier, which may be too easy, the precursor alone first goes on depositing at 600 °C in rev-vdW-DF2. Only bare C atoms and chains become graphite, so any other fragments can jam the face, and delay that by over 100 K.", "rev-vdW-DF2": 873.0, "r²SCAN+rVV10": 923.0, "optB88-vdW": 898.0}, {"member": "C54-TiSi₂(111)", "note": "No temperature can be given in RPBE. Any metal from the precursor by itself grows at this compound face's rates, though it would soon cover the face, so such growth may be false. The precursor's carbon has no sink in the model's main runs, so any that stays shuts the face, and limits the growth by assumption. A lack of deposition by the precursor alone, or a window's upper end, is therefore no sign that it's stable. In the other limit, if its carbon can also become graphite with no barrier, which may be too easy, the precursor alone first goes on depositing at 150 °C in rev-vdW-DF2. Only bare C atoms and chains become graphite, so any other fragments can jam the face, and delay that by over 100 K. Near or below the simulated amounts of C*, DFT's layers rebuild the face or react, so their saturation is unsure, and a real face may go on reacting.", "rev-vdW-DF2": 423.0, "r²SCAN+rVV10": 448.0, "optB88-vdW": 423.0}, {"member": "C54-TiSi₂(131)", "note": "No temperature can be given in RPBE. With shared crowding, 623 K. The precursor's carbon has no sink in the model's main runs, so any that stays shuts the face, and limits the growth by assumption. A lack of deposition by the precursor alone, or a window's upper end, is therefore no sign that it's stable. In the other limit, if its carbon can also become graphite with no barrier, which may be too easy, the precursor alone first goes on depositing at 375 °C in rev-vdW-DF2. Only bare C atoms and chains become graphite, so any other fragments can jam the face, and delay that by over 100 K.", "rev-vdW-DF2": 648.0, "r²SCAN+rVV10": 923.0, "optB88-vdW": 673.0}, {"member": "TiSi(210)", "note": "No temperature can be given in RPBE. With shared crowding, 498 K. Any metal from the precursor by itself grows at this compound face's rates, though it would soon cover the face, so such growth may be false. The precursor's carbon has no sink in the model's main runs, so any that stays shuts the face, and limits the growth by assumption. A lack of deposition by the precursor alone, or a window's upper end, is therefore no sign that it's stable. In the other limit, if its carbon can also become graphite with no barrier, which may be too easy, the precursor alone first goes on depositing at 200 °C in rev-vdW-DF2. Only bare C atoms and chains become graphite, so any other fragments can jam the face, and delay that by over 100 K.", "rev-vdW-DF2": 473.0, "r²SCAN+rVV10": 523.0, "optB88-vdW": 498.0}, {"member": "Ti₅Si₃(0001)", "note": "No temperature can be given in rev-vdW-DF2, r²SCAN+rVV10, optB88-vdW and RPBE. The precursor's carbon has no sink in the model's main runs, so any that stays shuts the face, and limits the growth by assumption. A lack of deposition by the precursor alone, or a window's upper end, is therefore no sign that it's stable. In the other limit, if its carbon can also become graphite with no barrier, which may be too easy, the precursor alone still stops up to 650 °C in rev-vdW-DF2. Other residues, or fragments that don't reach bare C, can still shut the face, so that is no sign of stability either."}], "agreement": {"margin": 25.0, "all methods": {"on_each_member's_sign": {"agree": 4, "disagree": 0}, "on_each_pair's_order": {"agree": 5, "disagree": 0, "too_close_to_tell": 1}}, "r²SCAN+rVV10 against rev-vdW-DF2": {"on_each_member's_sign": {"agree": 4, "disagree": 0}, "on_each_pair's_order": {"agree": 5, "disagree": 0, "too_close_to_tell": 1}, "mean_difference": 100.0, "mean_absolute_difference_as_percent_of_the_mean_size": 16.5, "mean_absolute_difference_in_changes_between_members_as_percent_of_their_mean_size": 49.2}, "optB88-vdW against rev-vdW-DF2": {"on_each_member's_sign": {"agree": 4, "disagree": 0}, "on_each_pair's_order": {"agree": 6, "disagree": 0}, "mean_difference": 18.8, "mean_absolute_difference_as_percent_of_the_mean_size": 3.1, "mean_absolute_difference_in_changes_between_members_as_percent_of_their_mean_size": 4.9}}}, {"quantity": "the width of the film's window of self-limited growth up to 400 °C, in K (25 for each temperature in it)", "methods_and_checks": ["Our own mean-field simulations of thermal ALD on one face of the film, every 25 °C from 50 to 650 °C, with rate constants from plane-wave DFT: rev-vdW-DF2's structures and vibrations, and each functional's single points. Doses are 10 Pa of the precursor for 2 s and 100 Pa of each co-reactant for 10 s. optB88-vdW is close kin to rev-vdW-DF2, and RPBE has no dispersion, which can give a molecule a false barrier to landing. The model has only the film's own surface and buries free carbon only where a quantity says so, so it can miss the decomposition that ends a real window. It assumes that by-products never return, so that an uphill cycle can run, that a dose of Si or B limits itself, and that just one layer of a compound film can react in a cycle, and mixes freely. It also assumes that H and a co-reactant's own species don't crowd the precursor's, though in DFT's layers they do. Many windows rest on that, so a note gives rev-vdW-DF2's value with shared crowding where it differs. Each cycle has its own list of steps, whose choice can change a carbon-bearing precursor's growth hundreds of times, and decide whether there is any. A full layer can jam, since a step's products need their whole size in it, which can give a false lack of growth. Growth can be very sensitive to those sizes: making one residue 7% smaller cut one cycle's a hundredfold, and giving fragments that differ only in H their own sizes, in place of one, moved some onsets by over 200 K, in several functionals alike. Growth counts as the film's where it's near its composition, the precursor doesn't go on depositing with its residues, and no one foreign solid stays favoured, with over one atom a nm² of its foreign elements on the face, through all the doses (in unlimited growth, the precursor's) of the last cycle, or of most of the last ones where they swing. One usually is after some dose, so a real film may be impure. Growth doesn't count as self-limited where a longer dose of the precursor, or of a co-reactant with Al or Zn, was found to raise the deposit steeply, to several layers. All four functionals put every checked deposition from a halide, a carbonyl or RuO4 too far uphill, by about half of its enthalpy's mean size, so a lack of growth, or etching, may be false even where they agree. This model missed our pass mark against published processes (70% of each outcome right, and temperatures within 50 K, better than guessing their median and 75% in order). So did an earlier version, whose cases guided its changes. It ran at its own doses, on flat faces, and is fitted to no case, but wasn't built blind to any. Growth counted, self-limited or not, at any temperature that the paper tried, unless one foreign solid stayed favoured. The figures are rev-vdW-DF2's. Its new cases are too few for a pass. Of 6 processes that grew the metal, it grew it in 3, but all of those are just old cases with one more dose. In 6 that grew an oxide or a nitride, it grew no metal, but nothing else either. For 7 precursors, its temperatures of decomposition were a mean 219 K from the published ones (42% of the absolute temperature; +162 K with its sign), or 120 K (23%; +40 K) if their carbon can become graphite, against 85 K for guessing their median. Many of the published ones are only upper bounds, and one is disputed. On the old cases, which are no test of the changes, it grew the metal in 19 of the 24 that did (RPBE in 4, and rev-vdW-DF2 in 2 if every adsorbate crowds every other), and wrongly in 3 of the 11 that didn't. It was off by 78 K (16%; +58 K) in 18 lowest reported temperatures of growth, against 47 K for guessing, and by 267 K (50%; +255 K) in 8 of decomposition, or 126 K (24%; +37 K) with graphite, against 86 K. Temperatures outside 50 to 650 °C count as those ends, and without graphite 9 of the 15 precursors didn't decompose below 650 °C. Most of the processes that grew the metal burn the ligands of Ru, Rh or Ir, and none confirms the model's growth from a chloride, or of a silicide or an aluminide. The model also missed our pass mark on published processes for Co, Cu, Ni, Pt, W and four nitrides, with no silicide or aluminide among them. They were listed beforehand, but the model was then changed after runs on closely related cycles, and a few weren't calculated. In rev-vdW-DF2 it grew the metal in 13 of 15 that did (7 if every adsorbate crowds every other, and 4 in RPBE), though two of those were only a Cu precursor's own decomposition. The count stayed at 13 until more of nitrogen's steps were added, which made it 14, but that came after these results had been seen, so the gain is no test. It grew the metal in just 2 of 12 more that had been set aside as poorer tests. It grew a conducting nitride in 2 of 10 that did, and only from 450 °C. Of 28 that gave an oxide, another nitride or nothing, it wrongly grew the conductor in 11 (4 with that crowding), and nothing in 14. With O₂ or O₃ as the only co-reactant, all 12 processes of Co, Cu, Ni and W really gave oxides, but it gave the metal in 7. It was off by a mean 122 K (23% of the absolute temperature; +89 K with its sign) in 11 lowest reported temperatures of growth, most of all on the nitrides, against 79 K for guessing their median. In 11 temperatures of decomposition, many only bounds and none on Cu or Ni, it was off by 264 K (51%; +264 K), or 135 K (26%; +84 K) with graphite, against 66 K. Those figures count as 650 °C the 2 that didn't grow below that, and the 7 that didn't decompose (1 with graphite)."], "members": [{"member": "C49-TiSi₂(021)", "note": "The precursor's carbon has no sink in the model's main runs, so any that stays shuts the face, and limits the growth by assumption. A lack of deposition by the precursor alone, or a window's upper end, is therefore no sign that it's stable. In the other limit, if its carbon can also become graphite with no barrier, which may be too easy, the precursor alone first goes on depositing at 600 °C in rev-vdW-DF2. Only bare C atoms and chains become graphite, so any other fragments can jam the face, and delay that by over 100 K.", "rev-vdW-DF2": 0.0, "r²SCAN+rVV10": 0.0, "optB88-vdW": 0.0, "RPBE": 0.0}, {"member": "C54-TiSi₂(111)", "note": "Any metal from the precursor by itself grows at this compound face's rates, though it would soon cover the face, so such growth may be false. The precursor's carbon has no sink in the model's main runs, so any that stays shuts the face, and limits the growth by assumption. A lack of deposition by the precursor alone, or a window's upper end, is therefore no sign that it's stable. In the other limit, if its carbon can also become graphite with no barrier, which may be too easy, the precursor alone first goes on depositing at 150 °C in rev-vdW-DF2. Only bare C atoms and chains become graphite, so any other fragments can jam the face, and delay that by over 100 K. Near or below the simulated amounts of C* and Si*, DFT's layers rebuild the face or react, so their saturation is unsure, and a real face may go on reacting.", "rev-vdW-DF2": 0.0, "r²SCAN+rVV10": 0.0, "optB88-vdW": 0.0, "RPBE": 0.0}, {"member": "C54-TiSi₂(131)", "note": "The precursor's carbon has no sink in the model's main runs, so any that stays shuts the face, and limits the growth by assumption. A lack of deposition by the precursor alone, or a window's upper end, is therefore no sign that it's stable. In the other limit, if its carbon can also become graphite with no barrier, which may be too easy, the precursor alone first goes on depositing at 375 °C in rev-vdW-DF2. Only bare C atoms and chains become graphite, so any other fragments can jam the face, and delay that by over 100 K. Near or below the simulated amounts of Si*, DFT's layers rebuild the face or react, so their saturation is unsure, and a real face may go on reacting.", "rev-vdW-DF2": 0.0, "r²SCAN+rVV10": 0.0, "optB88-vdW": 0.0, "RPBE": 0.0}, {"member": "TiSi(210)", "note": "Any metal from the precursor by itself grows at this compound face's rates, though it would soon cover the face, so such growth may be false. The precursor's carbon has no sink in the model's main runs, so any that stays shuts the face, and limits the growth by assumption. A lack of deposition by the precursor alone, or a window's upper end, is therefore no sign that it's stable. In the other limit, if its carbon can also become graphite with no barrier, which may be too easy, the precursor alone first goes on depositing at 200 °C in rev-vdW-DF2. Only bare C atoms and chains become graphite, so any other fragments can jam the face, and delay that by over 100 K.", "rev-vdW-DF2": 0.0, "r²SCAN+rVV10": 0.0, "optB88-vdW": 0.0, "RPBE": 0.0}, {"member": "Ti₅Si₃(0001)", "note": "The precursor's carbon has no sink in the model's main runs, so any that stays shuts the face, and limits the growth by assumption. A lack of deposition by the precursor alone, or a window's upper end, is therefore no sign that it's stable. In the other limit, if its carbon can also become graphite with no barrier, which may be too easy, the precursor alone still stops up to 650 °C in rev-vdW-DF2. Other residues, or fragments that don't reach bare C, can still shut the face, so that is no sign of stability either.", "rev-vdW-DF2": 0.0, "r²SCAN+rVV10": 0.0, "optB88-vdW": 0.0, "RPBE": 0.0}], "agreement": {"margin": 25.0, "all methods but RPBE": {"on_each_member's_sign": {"agree": 0, "disagree": 0, "too_close_to_tell": 5}, "on_each_pair's_order": {"agree": 0, "disagree": 0, "too_close_to_tell": 10}}, "all methods": {"on_each_member's_sign": {"agree": 0, "disagree": 0, "too_close_to_tell": 5}, "on_each_pair's_order": {"agree": 0, "disagree": 0, "too_close_to_tell": 10}}, "r²SCAN+rVV10 against rev-vdW-DF2": {"on_each_member's_sign": {"agree": 0, "disagree": 0, "too_close_to_tell": 5}, "on_each_pair's_order": {"agree": 0, "disagree": 0, "too_close_to_tell": 10}, "mean_difference": 0.0, "mean_absolute_difference_as_percent_of_the_mean_size": null, "mean_absolute_difference_in_changes_between_members_as_percent_of_their_mean_size": null}, "optB88-vdW against rev-vdW-DF2": {"on_each_member's_sign": {"agree": 0, "disagree": 0, "too_close_to_tell": 5}, "on_each_pair's_order": {"agree": 0, "disagree": 0, "too_close_to_tell": 10}, "mean_difference": 0.0, "mean_absolute_difference_as_percent_of_the_mean_size": null, "mean_absolute_difference_in_changes_between_members_as_percent_of_their_mean_size": null}, "RPBE against rev-vdW-DF2": {"on_each_member's_sign": {"agree": 0, "disagree": 0, "too_close_to_tell": 5}, "on_each_pair's_order": {"agree": 0, "disagree": 0, "too_close_to_tell": 10}, "mean_difference": 0.0, "mean_absolute_difference_as_percent_of_the_mean_size": null, "mean_absolute_difference_in_changes_between_members_as_percent_of_their_mean_size": null}}}]}